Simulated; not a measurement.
{"material": "P4/nmm BiOCl(001) on F-43m NbRuSb(100)", "family": "junctions of semiconductors and insulators", "design": {"substrate": "NbRuSb", "film": "BiOCl", "fit": 1}, "method": "One abrupt interface between two stoichiometric slabs in vacuum, at 0 K, with the film strained to the substrate. Indices are on the axes of each space group's standard setting. Each crystal was relaxed beforehand in r²SCAN+rVV10 in VASP. The learned potential PET-MAD ranked its faces and endings, and with D3 chose the arrangement, and but for magnetic metals and some other magnets set the film's thinning and inner displacements and each slab's far face, which DFT holds as they are. r²SCAN+rVV10 in our DFT code (PAW, 480 eV, dipole correction) relaxed up to 6 Å on each side of the interface, and the same atoms of each slab alone, for up to three pairs of endings. The values are those of the pair with the highest work of separation less the cost of its two cuts, which is the potential's less what the bare slabs gain in DFT. Band edges are those of the unstrained bulk crystals in HSE06, plus any spin–orbit shift, lined up by the atoms' potentials in each slab's middle, and followed to the interface along any field there. The spin–orbit shifts of BiOCl are HSE06's own, on that build. They're how far the whole zone's edges move, against the mean potential, when the coupling is turned on. The spin–orbit shifts of NbRuSb are from r²SCAN in VASP.", "check_against_measurements": {"summary": "The valence offsets were compared with published measurements on 103 pairs, whatever face was measured, and the conduction offsets on 40, many of them derived from measured gaps. They were 0.91 and 0.93 eV off (root mean square). Half of the valence offsets were within 0.38 eV, but 19 missed by over 1 eV, and the worst by 3.9 eV. Sorted afterwards, those with a face that is said to be made neutral by a partly filled plane, or with a warning of a field, did no better than predicting no change, and those with a gap of over 6 eV were about 1.2 eV off. The work and the dipole are unchecked. About a fifth of the library was added after this comparison: most of its magnets, ordered alloys and semimetals, every crystal of over 24 atoms, and those with Pr, Nd or a noble gas.", "properties": {"valence offset": {"bar": "missed, with a mean error in a change of 0.92 eV, against a bar of 0.35 and 1.76 for predicting no change", "least_change_taken_as_resolved": "0.95 eV"}, "conduction offset": {"bar": "missed, with a mean error in a change of 0.70 eV, against a bar of 0.35 and 1.42 for predicting no change", "least_change_taken_as_resolved": "0.95 eV"}}}, "known_limit": "Our DFT code often warns that a k-mesh, which is shifted off Γ, lacks the crystal's symmetry. For 107 bulk crystals with that warning, the HSE06 gaps were within 0.1 eV of VASP's. Its effect on the slabs is untested.", "warnings": ["Nothing tests how far the two crystals would react in time, or whether this interface could be grown. Other faces, endings or oxygen contents can give very different values."], "caution": "Some of these results are doubtful; see the notes after them.", "substrate": {"formula": "NbRuSb", "space_group": "F-43m", "lattice_lengths_A": [6.15, 6.15, 6.15], "face": "(100)", "cells_in_the_ending": 2, "outer_planes_before_relaxing": "Ru, Nb₂Sb₂ at 1.5 Å", "on_the_relaxed_bare_face": "each element's outermost atom lies at a depth of 0.0 Å for Ru, 1.1 Å for Sb and 1.3 Å for Nb", "hse06_gap_eV": 0.99, "r2scan_rvv10_gap_without_spin_orbit_coupling_eV": 0.56, "spin_orbit_coupling_included": true, "bare_ionisation_energy_eV": 4.55, "bare_electron_affinity_eV": 3.56}, "film": {"formula": "BiOCl", "space_group": "P4/nmm", "lattice_lengths_A": [3.893, 3.893, 7.352], "face": "(001)", "cells_in_the_ending": 1, "outer_planes_before_relaxing": "Cl, Bi at 1.3 Å, O₂ at 2.6 Å", "on_the_relaxed_bare_face": "each element's outermost atom lies at a depth of 0.0 Å for Cl, 1.4 Å for Bi and 2.6 Å for O", "note": "The lattice lengths are the unstrained crystal's, and the bare levels the strained film's.", "hse06_gap_eV": 3.24, "r2scan_rvv10_gap_without_spin_orbit_coupling_eV": 3.0, "spin_orbit_coupling_included": true, "bare_ionisation_energy_eV": 8.23, "bare_electron_affinity_eV": 4.99}, "fit": "5 cells of BiOCl(001) on 4 of NbRuSb(100), with [2-10] along [01-1], in 75.6 Å² and 186 atoms; the film is strained by −0.1% and −0.1% in the plane and +0.4% along its normal", "values": {"valence_offset_eV": -3.0, "conduction_offset_eV": -0.75, "work_of_separation_J_per_m2": 0.67, "shortest_distance_across_A": 2.42, "interface_dipole_eV": 0.68, "alignment": "staggered (type II), with the lower conduction edge in BiOCl and the higher valence edge in NbRuSb"}, "standard_errors": {}, "definitions": {"valence_offset_eV": "The film's valence edge less the substrate's.", "conduction_offset_eV": "The film's conduction edge less the substrate's.", "work_of_separation_J_per_m2": "The energy to part the interface into two relaxed slabs, with the film still strained.", "shortest_distance_across_A": "The shortest distance between an atom of the substrate and one of the film.", "interface_dipole_eV": "How far joining raises the film's levels against the substrate's, from where a common vacuum level puts them."}, "search": ["the learned potential PET-MAD, with D3's dispersion, relaxed 32 placings, and has a work of separation of 0.82 J/m² for this one", "NbRuSb(100) is made neutral by a partly filled outer plane, and ends, before relaxing and in 2 cells of its face, in Ru, Nb₂Sb₂ at 1.5 Å", "BiOCl ends, before relaxing and in one cell of its face, in Cl, Bi at 1.3 Å, O₂ at 2.6 Å"], "other_endings": [], "bonding": "shortest distance across 2.42 Å (Cl–Ru, the film's atom first); contacts within 1.17 times their covalent radii and 0.7 Å of both atoms' shortest: Cl–Ru 2.6 per nm² at 2.42 Å, Cl–Nb 2.6 per nm² at 2.76–2.93 Å", "structure": {"cell_A": [[0.0, 8.697, 0.0], [-8.697, 0.0, 0.0], [0.0, 0.0, 60.48]], "symbols": "Ru Nb Sb Nb Sb Ru Ru Nb Sb Nb Sb Ru Ru Nb Sb Nb Sb Ru Ru Nb Sb Nb Sb Ru Ru Nb Sb Nb Sb Ru Ru Nb Sb Nb Sb Ru Ru Nb Sb Nb Sb Ru Ru Nb Sb Nb Sb Ru Ru Nb Sb Nb Sb Ru Ru Nb Sb Nb Sb Ru Ru Nb Sb Nb Sb Ru Ru Nb Sb Nb Sb Ru Ru Nb Sb Nb Sb Ru Ru Nb Sb Nb Sb Ru Ru Nb Sb Nb Sb Ru Ru Nb Sb Nb Sb Ru Cl Bi O O Bi Cl Cl Bi O O Bi Cl Cl Bi O O Bi Cl Cl Bi O O Bi Cl Cl Bi O O Bi Cl Cl Bi O O Bi Cl Cl Bi O O Bi Cl Cl Bi O O Bi Cl Cl Bi O O Bi Cl Cl Bi O O Bi Cl Cl Bi O O Bi Cl Cl Bi O O Bi Cl Cl Bi O O Bi Cl Cl Bi O O Bi Cl Cl Bi O O Bi Cl", "substrate_atoms": 96, "positions_from_the_learned_potential_A": [[-6.52, 4.36, 7.35], [-6.52, 2.33, 8.66], [-0.25, 4.35, 8.37], [-2.17, 2.02, 8.66], [-4.1, 4.35, 8.37], [-8.69, 2.18, 10.09], [-8.7, 6.53, 10.09], [-4.33, 4.35, 11.59], [-2.17, 2.17, 11.64], [-0.01, 4.35, 11.59], [-6.52, 2.18, 11.64], [-6.52, 4.35, 13.14], [-2.17, 4.35, 13.14], [-6.52, 2.17, 14.68], [0.0, 4.35, 14.68], [-6.52, 6.52, 14.68], [0.0, 0.0, 14.68], [-0.0, 2.17, 16.21], [-0.0, 6.52, 16.21], [-4.35, 4.35, 17.75], [-6.52, 6.52, 17.75], [0.0, 4.35, 17.75], [-6.52, 2.17, 17.75], [-6.52, 4.35, 19.29], [-2.17, 4.35, 19.29], [-2.17, 6.52, 20.82], [0.0, 4.35, 20.82], [-2.17, 2.17, 20.82], [0.0, 0.0, 20.82], [0.0, 2.17, 22.36], [0.0, 6.52, 22.36], [-4.35, 4.35, 23.9], [-6.52, 6.52, 23.9], [0.0, 4.35, 23.9], [-6.52, 2.17, 23.9], [-6.52, 4.35, 25.44], [-2.17, 4.35, 25.44], [-2.18, 6.53, 26.97], [-0.0, 4.34, 26.92], [-2.18, 2.17, 26.98], [-8.69, 8.69, 26.92], [-8.7, 2.18, 28.44], [-0.0, 6.51, 28.45], [-8.63, 0.0, 29.9], [-2.14, 2.01, 30.11], [-0.08, 4.34, 29.89], [-6.56, 2.34, 30.12], [-2.06, 4.36, 31.32], [-2.17, 0.01, 7.35], [-2.17, 6.68, 8.66], [-4.59, 0.01, 8.37], [-6.52, 6.37, 8.66], [-8.45, 0.01, 8.37], [-4.35, 6.53, 10.09], [-4.35, 2.18, 10.09], [-8.68, 0.0, 11.59], [-6.52, 6.52, 11.64], [-4.36, 0.0, 11.59], [-2.17, 6.53, 11.64], [-2.17, 0.0, 13.14], [-6.52, 0.0, 13.14], [-2.17, 6.52, 14.68], [-4.35, 0.0, 14.68], [-2.17, 2.17, 14.68], [-4.35, 4.35, 14.68], [-4.35, 6.52, 16.21], [-4.35, 2.17, 16.21], [0.0, 0.0, 17.75], [-2.17, 2.17, 17.75], [-4.35, 0.0, 17.75], [-2.17, 6.52, 17.75], [-2.17, 0.0, 19.29], [-6.52, 0.0, 19.29], [-6.52, 2.17, 20.82], [-4.35, 0.0, 20.82], [-6.52, 6.52, 20.82], [-4.35, 4.35, 20.82], [-4.35, 6.52, 22.36], [-4.35, 2.17, 22.36], [0.0, 0.0, 23.9], [-2.17, 2.17, 23.9], [-4.35, 0.0, 23.9], [-2.17, 6.52, 23.9], [-2.17, 0.0, 25.44], [-6.52, 0.0, 25.44], [-6.51, 2.18, 26.98], [-4.35, 0.0, 26.99], [-6.51, 6.51, 26.98], [-4.34, 4.35, 26.99], [-4.35, 6.52, 28.55], [-4.35, 2.17, 28.56], [-4.25, 4.34, 30.07], [-6.54, 6.3, 30.09], [-4.45, 0.02, 30.05], [-2.16, 6.73, 30.08], [-6.7, 8.67, 31.3], [-6.32, 1.39, 53.13], [-5.45, 4.0, 51.76], [-7.19, 3.13, 50.5], [-4.58, 2.26, 50.5], [-6.32, 1.39, 49.25], [-5.44, 4.0, 47.91], [-6.31, 1.39, 45.72], [-5.44, 4.0, 44.38], [-7.19, 3.13, 43.12], [-4.58, 2.26, 43.12], [-6.32, 1.39, 41.86], [-5.44, 4.0, 40.53], [-6.31, 1.39, 38.34], [-5.43, 4.0, 37.13], [-7.17, 3.13, 35.84], [-4.58, 2.26, 35.79], [-6.34, 1.4, 34.63], [-5.09, 4.12, 32.79], [-2.84, 3.13, 53.13], [-1.97, 5.74, 51.76], [-3.71, 4.87, 50.5], [-1.1, 4.0, 50.5], [-2.84, 3.13, 49.25], [-1.97, 5.74, 47.91], [-2.84, 3.13, 45.72], [-1.97, 5.74, 44.38], [-3.71, 4.87, 43.12], [-1.1, 4.0, 43.12], [-2.84, 3.13, 41.86], [-1.97, 5.74, 40.53], [-2.84, 3.13, 38.34], [-1.98, 5.75, 37.13], [-3.71, 4.86, 35.81], [-1.1, 3.99, 35.85], [-2.82, 3.13, 34.63], [-1.92, 5.78, 33.32], [-4.58, 6.61, 53.13], [-3.71, 0.52, 51.76], [-5.45, 8.35, 50.5], [-2.84, 7.48, 50.5], [-4.58, 6.61, 49.25], [-3.71, 0.52, 47.91], [-4.58, 6.61, 45.72], [-3.71, 0.52, 44.38], [-5.45, 8.35, 43.12], [-2.84, 7.48, 43.12], [-4.58, 6.61, 41.86], [-3.71, 0.52, 40.53], [-4.58, 6.61, 38.34], [-3.73, 0.52, 37.13], [-5.46, 8.36, 35.8], [-2.86, 7.49, 35.82], [-4.58, 6.61, 34.62], [-3.88, 0.35, 32.79], [-1.1, 8.35, 53.13], [-0.23, 2.26, 51.76], [-1.97, 1.39, 50.5], [-8.06, 0.52, 50.5], [-1.1, 8.35, 49.25], [-0.23, 2.26, 47.91], [-1.1, 8.35, 45.72], [-0.23, 2.26, 44.38], [-1.97, 1.39, 43.12], [-8.06, 0.52, 43.12], [-1.1, 8.35, 41.86], [-0.23, 2.26, 40.53], [-1.1, 8.35, 38.34], [-0.23, 2.26, 37.17], [-1.99, 1.39, 35.85], [-8.06, 0.53, 35.84], [-1.1, 8.39, 34.65], [-0.21, 2.29, 33.22], [-8.06, 4.87, 53.13], [-7.19, 7.48, 51.76], [-0.23, 6.61, 50.5], [-6.32, 5.74, 50.5], [-8.06, 4.87, 49.25], [-7.18, 7.48, 47.91], [-8.05, 4.87, 45.72], [-7.18, 7.48, 44.38], [-0.23, 6.61, 43.12], [-6.32, 5.74, 43.12], [-8.06, 4.87, 41.86], [-7.18, 7.48, 40.53], [-8.05, 4.87, 38.34], [-7.19, 7.47, 37.13], [-0.24, 6.61, 35.84], [-6.31, 5.72, 35.82], [-8.07, 4.84, 34.66], [-7.3, 7.42, 33.3]], "relaxed_positions_A": [[-6.52, 4.36, 7.35], [-6.52, 2.33, 8.66], [-0.25, 4.35, 8.37], [-2.17, 2.02, 8.66], [-4.1, 4.35, 8.37], [-8.69, 2.18, 10.09], [-8.7, 6.53, 10.09], [-4.33, 4.35, 11.59], [-2.17, 2.17, 11.64], [-0.01, 4.35, 11.59], [-6.52, 2.18, 11.64], [-6.52, 4.35, 13.14], [-2.17, 4.35, 13.14], [-6.52, 2.17, 14.68], [0.0, 4.35, 14.68], [-6.52, 6.52, 14.68], [0.0, 0.0, 14.68], [0.0, 2.17, 16.21], [0.0, 6.52, 16.21], [-4.35, 4.35, 17.75], [-6.52, 6.52, 17.75], [0.0, 4.35, 17.75], [-6.52, 2.17, 17.75], [-6.52, 4.35, 19.29], [-2.17, 4.35, 19.29], [-2.17, 6.52, 20.82], [0.0, 4.35, 20.82], [-2.17, 2.17, 20.82], [0.0, 0.0, 20.82], [0.0, 2.17, 22.36], [0.0, 6.52, 22.36], [-4.35, 4.35, 23.9], [-6.52, 6.52, 23.9], [0.0, 4.35, 23.9], [-6.52, 2.17, 23.9], [-6.52, 4.35, 25.44], [-2.17, 4.35, 25.44], [-2.18, 6.53, 26.98], [0.0, 4.35, 26.92], [-2.19, 2.17, 26.99], [-8.7, 8.7, 26.95], [-8.7, 2.19, 28.46], [0.01, 6.5, 28.46], [-8.62, 0.02, 29.97], [-2.16, 2.02, 30.11], [-0.11, 4.35, 29.92], [-6.55, 2.34, 30.12], [-2.2, 4.38, 31.31], [-2.17, 0.01, 7.35], [-2.17, 6.68, 8.66], [-4.59, 0.01, 8.37], [-6.52, 6.37, 8.66], [-8.45, 0.01, 8.37], [-4.35, 6.53, 10.09], [-4.35, 2.18, 10.09], [-8.68, 0.0, 11.59], [-6.52, 6.52, 11.64], [-4.36, 0.0, 11.59], [-2.17, 6.53, 11.64], [-2.17, 0.0, 13.14], [-6.52, 0.0, 13.14], [-2.17, 6.52, 14.68], [-4.35, 0.0, 14.68], [-2.17, 2.17, 14.68], [-4.35, 4.35, 14.68], [-4.35, 6.52, 16.21], [-4.35, 2.17, 16.21], [0.0, 0.0, 17.75], [-2.17, 2.17, 17.75], [-4.35, 0.0, 17.75], [-2.17, 6.52, 17.75], [-2.17, 0.0, 19.29], [-6.52, 0.0, 19.29], [-6.52, 2.17, 20.82], [-4.35, 0.0, 20.82], [-6.52, 6.52, 20.82], [-4.35, 4.35, 20.82], [-4.35, 6.52, 22.36], [-4.35, 2.17, 22.36], [0.0, 0.0, 23.9], [-2.17, 2.17, 23.9], [-4.35, 0.0, 23.9], [-2.17, 6.52, 23.9], [-2.17, 0.0, 25.44], [-6.52, 0.0, 25.44], [-6.52, 2.18, 26.99], [-4.35, 0.0, 26.98], [-6.51, 6.52, 26.99], [-4.35, 4.35, 27.0], [-4.35, 6.55, 28.53], [-4.35, 2.16, 28.54], [-4.29, 4.32, 30.12], [-6.54, 6.33, 30.07], [-4.43, 0.02, 30.05], [-2.14, 6.72, 30.05], [-6.64, 8.68, 31.31], [-6.33, 1.38, 53.12], [-5.46, 3.99, 51.74], [-7.2, 3.12, 50.49], [-4.59, 2.25, 50.49], [-6.33, 1.39, 49.24], [-5.45, 3.99, 47.9], [-6.32, 1.38, 45.71], [-5.45, 3.99, 44.37], [-7.2, 3.12, 43.11], [-4.59, 2.25, 43.11], [-6.33, 1.38, 41.85], [-5.45, 3.99, 40.52], [-6.32, 1.38, 38.33], [-5.42, 3.95, 36.98], [-7.18, 3.14, 35.74], [-4.58, 2.24, 35.68], [-6.37, 1.37, 34.41], [-5.24, 4.08, 32.89], [-2.85, 3.12, 53.12], [-1.98, 5.73, 51.74], [-3.72, 4.86, 50.49], [-1.11, 3.99, 50.49], [-2.85, 3.13, 49.24], [-1.98, 5.73, 47.9], [-2.85, 3.12, 45.71], [-1.98, 5.73, 44.37], [-3.72, 4.86, 43.11], [-1.11, 3.99, 43.11], [-2.85, 3.12, 41.85], [-1.98, 5.73, 40.52], [-2.85, 3.12, 38.33], [-1.99, 5.73, 37.0], [-3.72, 4.88, 35.73], [-1.1, 3.98, 35.74], [-2.8, 3.14, 34.39], [-1.96, 5.73, 33.31], [-4.59, 6.6, 53.12], [-3.72, 0.51, 51.74], [-5.46, 8.34, 50.49], [-2.85, 7.47, 50.49], [-4.59, 6.61, 49.24], [-3.71, 0.51, 47.9], [-4.58, 6.6, 45.71], [-3.71, 0.51, 44.37], [-5.46, 8.34, 43.11], [-2.85, 7.47, 43.11], [-4.59, 6.6, 41.85], [-3.71, 0.51, 40.52], [-4.58, 6.6, 38.33], [-3.74, 0.55, 36.97], [-5.46, 8.32, 35.72], [-2.86, 7.49, 35.73], [-4.6, 6.59, 34.54], [-3.91, 0.32, 32.75], [-1.11, 8.34, 53.12], [-0.24, 2.25, 51.74], [-1.98, 1.38, 50.49], [-8.07, 0.51, 50.49], [-1.11, 8.35, 49.24], [-0.24, 2.25, 47.9], [-1.11, 8.34, 45.71], [-0.24, 2.25, 44.37], [-1.98, 1.38, 43.11], [-8.07, 0.51, 43.11], [-1.11, 8.34, 41.85], [-0.24, 2.25, 40.52], [-1.11, 8.34, 38.33], [-0.24, 2.25, 37.0], [-1.97, 1.35, 35.73], [-8.07, 0.52, 35.73], [-1.11, 8.37, 34.55], [-0.18, 2.28, 33.17], [-8.07, 4.86, 53.12], [-7.2, 7.47, 51.74], [-0.24, 6.6, 50.49], [-6.33, 5.73, 50.49], [-8.07, 4.87, 49.24], [-7.19, 7.47, 47.9], [-8.06, 4.86, 45.71], [-7.19, 7.47, 44.37], [-0.24, 6.6, 43.11], [-6.33, 5.73, 43.11], [-8.07, 4.86, 41.85], [-7.19, 7.47, 40.52], [-8.06, 4.86, 38.33], [-7.19, 7.47, 37.01], [-0.24, 6.61, 35.77], [-6.32, 5.72, 35.76], [-8.06, 4.82, 34.56], [-7.3, 7.44, 33.27]], "largest_force_eV_per_A": 0.04}, "notes_on_the_results": {"warnings": ["Alone, the slab of NbRuSb has states deep in its gap, as a face that isn't fully reconstructed does. Its bare levels, the dipole and the work may therefore be far from a real surface's, and so may the line-up where the crystals hardly bond.", "The joined cell has next to no gap in r²SCAN, so the offsets depend on how the states there are filled.", "The comparison with measurements had no search of the whole zone, and took every spin–orbit shift from r²SCAN, so it doesn't test how the edges of BiOCl are found here."]}, "run_times": ["structure search with the learned potential PET-MAD and D3 (186 atoms): 572 s on 16 vCPUs (AMD EPYC).", "r²SCAN+rVV10 potentials and edges of a bulk crystal in our DFT code, 2 runs (3 to 6 atoms): 4 to 7 s each on 16 vCPUs (AMD EPYC, Intel Xeon).", "HSE06 band edges of a bulk crystal in our DFT code, 2 runs (3 to 6 atoms): 6 to 9 s each on 16 vCPUs (AMD EPYC).", "r²SCAN+rVV10 relaxation of a slab in our DFT code, 3 runs (90 to 186 atoms): 40 to 637 s each on 16 vCPUs (AMD EPYC).", "r²SCAN+rVV10 single point of a slab in our DFT code (186 atoms): 356 s on 60 vCPUs (Intel Xeon).", "r²SCAN+rVV10 single point of a slab in our DFT code, 2 runs (90 to 96 atoms): 107 to 169 s each on 16 vCPUs (AMD EPYC).", "HSE06 band edges of NbRuSb, at listed points and over the zone, in our DFT code (3 atoms): 15 s on 16 vCPUs (AMD EPYC).", "HSE06 band edges of BiOCl, at listed points and over the zone, in our DFT code (6 atoms): 12 s on 16 vCPUs (AMD EPYC).", "HSE06 band edges of BiOCl over the zone, without and with spin–orbit coupling, each started from r²SCAN, in our DFT code (6 atoms): 32 s on 16 vCPUs (Intel Xeon)."]}